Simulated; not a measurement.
{"series": "Adsorption of SF6 on rutile TiO₂(110)", "what_changes": "how the surface is ended", "about": "These values are gathered from the members' own records, and the series may have further members that aren't given here. A pair of members is compared in the methods that have both. The methods disagree on it if two put it in opposite orders, each by more than any stated margin, and it's otherwise too close to tell if one is within that margin. Signs are counted likewise. A percentage is null where the mean size is within the margin. Agreement between methods doesn't show that they're right.", "quantities": [{"quantity": "adsorption energy, in eV", "methods_and_checks": ["Plane-wave PAW DFT, with one adsorbate in a periodic slab's cell. A learned potential proposed the poses, r²SCAN+rVV10 relaxed the best, and the other functionals took its lowest structure, which they relaxed again on metals and left as it was elsewhere, so another form may be lower in them. Each value is for the lowest structure found in which the adsorbate stays whole, counted from the clean slab and the free adsorbate, and is negative for binding. A member that reacted in every start, or in effect in its lowest structure, is missing. Reactions weren't searched for and no barrier was calculated, so a member with no remark on a lower product may be only metastable too. Members can also differ in their cell, as each one's coverage shows, and unlike surfaces in their slab's thickness and in how fully they're ended."], "members": [{"member": "bare rutile TiO₂(110)", "note": "0.9 per nm²; F partly bonded to the surface's Ti at 2.61 Å; its class is unchecked against measurements", "r²SCAN+rVV10": -0.49, "rev-vdW-DF2": -0.32, "RPBE-D3": -0.25, "HSE06-D3": -0.44, "ωB97M-V": -0.48}, {"member": "chlorinated rutile TiO₂(110), with 2.6 terminal Cl and 2.6 bridging Cl per nm²", "note": "0.9 per nm²; F partly bonded to the surface's Ti at 2.60 Å; its class is unchecked against measurements", "r²SCAN+rVV10": -0.5, "rev-vdW-DF2": -0.33, "RPBE-D3": -0.24, "HSE06-D3": -0.45, "ωB97M-V": -0.52}, {"member": "fluorinated rutile TiO₂(110), with 5.2 terminal F and 5.2 bridging F per nm²", "note": "0.9 per nm²; no bond to the surface; counted from a metastable form of the clean slab; its class is unchecked against measurements", "r²SCAN+rVV10": -0.27, "rev-vdW-DF2": -0.17, "RPBE-D3": -0.19, "HSE06-D3": -0.26, "ωB97M-V": -0.26}], "agreement": {"margin": 0.05, "all methods": {"on_each_member's_sign": {"agree": 3, "disagree": 0}, "on_each_pair's_order": {"agree": 1, "disagree": 0, "too_close_to_tell": 2}}, "rev-vdW-DF2 against r²SCAN+rVV10": {"on_each_member's_sign": {"agree": 3, "disagree": 0}, "on_each_pair's_order": {"agree": 2, "disagree": 0, "too_close_to_tell": 1}, "mean_difference": 0.147, "mean_absolute_difference_as_percent_of_the_mean_size": 34.9, "mean_absolute_difference_in_changes_between_members_as_percent_of_their_mean_size": 30.4}, "RPBE-D3 against r²SCAN+rVV10": {"on_each_member's_sign": {"agree": 3, "disagree": 0}, "on_each_pair's_order": {"agree": 1, "disagree": 0, "too_close_to_tell": 2}, "mean_difference": 0.193, "mean_absolute_difference_as_percent_of_the_mean_size": 46.0, "mean_absolute_difference_in_changes_between_members_as_percent_of_their_mean_size": 78.3}, "HSE06-D3 against r²SCAN+rVV10": {"on_each_member's_sign": {"agree": 3, "disagree": 0}, "on_each_pair's_order": {"agree": 2, "disagree": 0, "too_close_to_tell": 1}, "mean_difference": 0.0367, "mean_absolute_difference_as_percent_of_the_mean_size": 8.7, "mean_absolute_difference_in_changes_between_members_as_percent_of_their_mean_size": 17.4}, "ωB97M-V against r²SCAN+rVV10": {"on_each_member's_sign": {"agree": 3, "disagree": 0}, "on_each_pair's_order": {"agree": 2, "disagree": 0, "too_close_to_tell": 1}, "mean_difference": 0.0, "mean_absolute_difference_as_percent_of_the_mean_size": 3.2, "mean_absolute_difference_in_changes_between_members_as_percent_of_their_mean_size": 13.0}}}]}